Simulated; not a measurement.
{"formula": "La3Mg2Sb6", "space_group": "C2/m", "property": "Bader charges", "method": {"name": "r²SCAN+rVV10, with Bader's analysis of the density", "program": "our DFT code", "known_error": "In our tests on over 100 crystals, our DFT code's and VASP's mean charges of an element differed by 0.01 e in the median, and by about 0.3 e at most, in perchlorates, where our DFT code's match a calculation with all the electrons."}, "notes": ["Sites are numbered by element in the order of the structure's list, and are given only where an element's atoms differ by 0.05 e or more.", "A Bader charge is not an oxidation state: in a salt it's usually smaller, and in an alloy it also counts how the atoms share the space.", "Our own script averages the atoms' charges, and gives any maximum of the density on a bond between two like atoms of a non-metal or metalloid to those atoms.", "Electrons between the atoms, as in an electride, count as an atom's unless the density has a maximum there.", "The values leave out spin–orbit coupling."], "values": {"mean_charges_e": {"La": 1.54, "Mg": 1.52, "Sb": -1.28}, "charges_of_unlike_sites_e": {"Sb1": -0.64, "Sb2": -0.63, "Sb3": -0.63, "Sb4": -1.98, "Sb5": -1.98, "Sb6": -1.81, "Sb7": -0.64}, "mean_basin_volumes_Å3": {"La": 23.9, "Mg": 7.9, "Sb": 40.0}}, "structure": {"cell": {"a": 23.012, "b": 4.385, "c": 13.208, "beta": 101.02}, "sites": [["La", "4i", 0.109, 0, 0.866], ["La", "4i", 0.1103, 0, 0.541], ["La", "4i", 0.1119, 0, 0.2035], ["Mg", "4i", 0.2519, 0, 0.0975], ["Mg", "4i", 0.2521, 0, 0.4033], ["Sb", "2a", 0, 0, 0], ["Sb", "2d", 0, 0.5, 0.5], ["Sb", "4i", 0.0022, 0, 0.3342], ["Sb", "4i", 0.3295, 0, 0.6085], ["Sb", "4i", 0.33, 0, 0.9452], ["Sb", "4i", 0.3376, 0, 0.2785], ["Sb", "4i", 0.4981, 0, 0.8328]], "relaxed_in": "r²SCAN+rVV10", "starting_structure": "a guess, made by putting other elements into another crystal's structure, and relaxing or resizing it with learned potentials"}, "ground_state": {"method": "r²SCAN+rVV10", "program": "our DFT code", "energy_above_hull_meV_per_atom": 0, "magnetic_order": "none"}, "run_times": {"this_property": ["Our DFT code, r²SCAN+rVV10 single point with Bader charges (22 atoms, 144 k-points): 50 s on 16 vCPUs (Intel Xeon)."]}}